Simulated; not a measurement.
{"material": "amorphous Si₉₁Sc₉ oxynitride with 32% N", "family": "silicate, aluminate and oxynitride glasses", "design": {"Al": 0, "Mg": 0, "Sr": 0, "La": 0, "Y": 0, "Sc": 9, "Ta": 0, "Ti": 0, "nitrogen": 32}, "nominal_atomic_percent": {"Si": 33.89, "Sc": 3.35, "O": 42.68, "N": 20.08}, "method": "One small cell of this glass, which a learned potential quenched from the melt. r²SCAN in the DFT code relaxed the atoms without spin, in a cell whose volume the potential had set, and HSE06 was run on the result. A gap lies between a cell's highest filled and lowest empty levels at Γ, so tail and defect states count. The formation energy is from the elements' crystals and O₂ and N₂ molecules, with no correction. The quench is many orders of magnitude faster than any real melt's, and the glass has no hydrogen or pores, so a deposited film may be denser or lighter. This composition may crystallise, unmix or lose nitrogen when it is really melted.", "check_against_measurements": "None of these values has been checked against measurements.", "atoms_in_the_cell": {"N": 15, "O": 34, "Sc": 3, "Si": 26}, "shows_crystalline_order": false, "formation_energy_ev_per_atom": -2.319, "r2scan_gap_ev": 2.95, "hse06_gap_ev": 4.181, "relaxation": {"converged": true, "steps": 6, "energy_change_ev": -0.112, "largest_force_left_ev_per_angstrom": 0.042}, "structure_from_the_learned_potential": {"cubic_cell_side_angstrom": 10.033, "positions_angstrom": {"N": [[9.669, 1.126, 3.681], [4.141, 9.994, 1.085], [8.143, 6.458, 6.238], [8.157, 9.455, 5.424], [6.996, 1.744, 6.626], [1.594, 6.498, 4.717], [1.432, 5.288, 2.085], [7.727, 8.892, 9.846], [0.344, 2.516, 1.207], [7.756, 9.203, 2.712], [1.394, 1.089, 8.724], [0.218, 5.327, 7.297], [2.521, 3.201, 7.193], [1.08, 3.922, 9.488], [6.879, 8.737, 7.373]], "O": [[3.915, 5.162, 5.673], [3.69, 7.828, 5.527], [3.277, 0.277, 6.71], [8.179, 6.206, 8.978], [9.36, 5.079, 4.075], [1.736, 0.337, 2.078], [4.865, 4.392, 8.263], [4.966, 8.032, 9.416], [7.083, 4.138, 4.937], [7.093, 1.55, 4.021], [2.226, 8.542, 9.384], [3.7, 2.108, 2.665], [9.78, 8.299, 7.395], [4.904, 2.738, 5.142], [7.811, 4.075, 7.592], [4.84, 2.567, 0.119], [3.373, 9.823, 3.923], [6.766, 1.097, 1.132], [1.115, 1.041, 6.008], [6.466, 4.653, 0.291], [3.273, 7.4, 1.394], [9.667, 7.298, 2.877], [2.644, 5.639, 7.766], [9.49, 0.19, 1.035], [1.504, 3.017, 4.321], [7.235, 6.662, 3.865], [5.605, 0.379, 8.932], [3.767, 5.735, 3.31], [9.024, 4.824, 1.026], [5.442, 9.868, 5.418], [9.36, 2.752, 5.988], [3.867, 4.894, 0.746], [7.446, 6.81, 1.4], [9.039, 2.087, 8.667]], "Sc": [[0.397, 9.311, 9.209], [3.421, 3.408, 4.076], [1.23, 6.985, 6.738]], "Si": [[2.157, 1.412, 7.218], [5.309, 1.041, 0.351], [3.073, 5.853, 1.778], [0.391, 2.045, 4.959], [0.336, 1.109, 2.125], [8.163, 0.292, 3.962], [8.294, 8.166, 6.577], [6.496, 2.6, 5.136], [3.299, 0.571, 2.475], [1.441, 4.438, 7.96], [0.523, 6.035, 3.463], [6.768, 0.048, 6.314], [7.759, 5.606, 0.398], [0.466, 2.283, 9.488], [3.621, 8.519, 0.229], [3.895, 9.494, 5.416], [8.036, 7.515, 2.727], [6.321, 8.908, 8.96], [3.276, 6.418, 4.756], [7.935, 5.517, 4.788], [8.338, 2.583, 7.26], [7.83, 9.871, 1.116], [8.608, 5.48, 7.582], [3.712, 4.467, 7.157], [0.499, 4.227, 1.054], [5.015, 4.135, 9.889]]}}, "structure_relaxed_by_dft": {"cubic_cell_side_angstrom": 10.033, "positions_angstrom": {"N": [[9.659, 1.137, 3.684], [4.116, 9.996, 1.07], [8.127, 6.455, 6.255], [8.149, 9.463, 5.428], [6.986, 1.749, 6.634], [1.603, 6.499, 4.73], [1.432, 5.284, 2.093], [7.769, 8.929, 9.802], [0.361, 2.524, 1.208], [7.778, 9.205, 2.698], [1.39, 1.084, 8.718], [0.234, 5.345, 7.284], [2.518, 3.192, 7.201], [1.034, 3.928, 9.466], [6.861, 8.741, 7.365]], "O": [[3.945, 5.182, 5.678], [3.724, 7.836, 5.494], [3.295, 0.254, 6.728], [8.223, 6.169, 9.001], [9.373, 5.077, 4.122], [1.719, 0.335, 2.099], [4.88, 4.39, 8.251], [4.957, 8.032, 9.415], [7.082, 4.132, 4.94], [7.077, 1.54, 4.032], [2.175, 8.513, 9.4], [3.681, 2.124, 2.629], [9.772, 8.295, 7.388], [4.886, 2.75, 5.145], [7.852, 4.069, 7.604], [4.825, 2.568, 0.106], [3.384, 9.867, 3.923], [6.749, 1.08, 1.138], [1.141, 1.023, 5.989], [6.461, 4.662, 0.302], [3.27, 7.394, 1.38], [9.67, 7.272, 2.882], [2.646, 5.616, 7.787], [9.491, 0.223, 1.014], [1.511, 3.006, 4.32], [7.255, 6.658, 3.867], [5.604, 0.381, 8.937], [3.77, 5.725, 3.304], [9.015, 4.82, 1.075], [5.451, 9.888, 5.417], [9.38, 2.734, 6.007], [3.852, 4.896, 0.728], [7.438, 6.831, 1.391], [9.038, 2.063, 8.67]], "Sc": [[0.348, 9.323, 9.21], [3.413, 3.407, 4.026], [1.242, 6.994, 6.777]], "Si": [[2.161, 1.39, 7.213], [5.304, 1.045, 0.35], [3.068, 5.852, 1.776], [0.4, 2.036, 4.963], [0.324, 1.126, 2.132], [8.167, 0.289, 3.96], [8.277, 8.166, 6.575], [6.483, 2.594, 5.145], [3.279, 0.579, 2.46], [1.448, 4.431, 7.95], [0.524, 6.019, 3.486], [6.768, 0.053, 6.32], [7.768, 5.608, 0.42], [0.462, 2.283, 9.492], [3.609, 8.52, 0.215], [3.907, 9.513, 5.403], [8.044, 7.513, 2.724], [6.325, 8.913, 8.958], [3.286, 6.424, 4.754], [7.934, 5.515, 4.8], [8.345, 2.565, 7.27], [7.831, 9.872, 1.098], [8.618, 5.483, 7.586], [3.714, 4.466, 7.147], [0.493, 4.229, 1.049], [5.013, 4.137, 9.878]]}}, "run_times": ["a learned potential's quench at 7 K/ps in LAMMPS, 4 melts to a run, 4 runs (400 to 403 atoms): 4,547 to 5,208 s each on 4 vCPUs (AMD EPYC).", "a learned potential's quench of 6 small cells in LAMMPS (83 atoms): 259 s on 4 vCPUs (AMD EPYC).", "r²SCAN relaxation, 6 runs (78 to 83 atoms): 19 to 44 s each on 16 vCPUs (AMD EPYC, Intel Xeon).", "r²SCAN single point, 6 runs (78 to 83 atoms): 6 to 15 s each on 16 vCPUs (AMD EPYC, Intel Xeon).", "HSE06 single point, 6 runs (78 to 83 atoms): 15 to 24 s each on 16 vCPUs (AMD EPYC, Intel Xeon)."]}